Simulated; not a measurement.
{"material": "Immm Nb₃B₄(001) on Fm-3m Li₂O(111)", "family": "metals on semiconductors and insulators", "design": {"substrate": "Li2O", "film": "Nb3B4", "fit": 1}, "method": "One abrupt interface between two stoichiometric slabs in vacuum, at 0 K, with the film strained to the substrate. Indices are on the axes of each space group's standard setting. Each crystal was relaxed beforehand in r²SCAN+rVV10 in VASP. The learned potential PET-MAD ranked its faces and endings, and with D3 chose the arrangement, and but for magnetic metals and some other magnets set the film's thinning and inner displacements and each slab's far face, which DFT holds as they are. r²SCAN+rVV10 in our DFT code (PAW, 480 eV, dipole correction) relaxed up to 6 Å on each side of the interface, and the same atoms of each slab alone, for up to three pairs of endings. The values are those of the pair with the highest work of separation less the cost of its two cuts, which is the potential's less what the bare slabs gain in DFT. Band edges are those of the unstrained bulk crystals in HSE06, plus any spin–orbit shift from r²SCAN in VASP, lined up by the atoms' potentials in each slab's middle, and followed to the interface along any field there.", "check_against_measurements": {"summary": "The barriers were compared with published measurements on 249 pairs, whatever face was measured and with a pair's two barriers related by its measured gap, and were 0.45 eV off for electrons and 0.53 for holes (root mean square), with the largest misses on wide gaps. Their differences between two substrates under one metal beat predicting none, though for electrons only narrowly without the gaps of over 5 eV, but those between two metals on one substrate didn't: they were 0.44 eV off against 0.38, though 70% of those measured at 0.2 eV or more had the right sign. The works were compared with those of 62 pairs, mostly from liquid drops on ceramics or glass and then raised by 28% (the median by which the solid metals' calculated surface energies exceed their liquids' measured surface tensions), and were 0.76 J/m² too high on average, most of all on nitrides, SiC and diamond, and their differences were worse than predicting none (1.04 against 0.54 J/m²). The dipole is unchecked. Where two metals' barriers were calculated to differ by 0.65 eV or more, the measured difference was typically a third of that, so a ranking of metals is the calculation's, and may not hold in real contacts. The 25 electron barriers that were calculated at 0.6 eV or less, with 1.5 eV or more for holes, were 0.5 eV too low on average. About a fifth of the library was added after this comparison: most of its magnets, ordered alloys and semimetals, every crystal of over 24 atoms, and those with Pr, Nd or a noble gas. Eleven electron barriers with those metals, seven of them Cr's, were then 0.77 eV off, or 0.43 without Cr on BN, which was 2.2 eV too low. Three more were stopped unfinished.", "properties": {"electron barrier": {"bar": "missed, with an error in a change of substrate of 0.63 eV, against a bar of 0.40 and 1.31 for predicting no change", "least_change_taken_as_resolved": "0.65 eV"}, "hole barrier": {"bar": "missed, with an error in a change of substrate of 0.80 eV, against a bar of 0.40 and 1.71 for predicting no change", "least_change_taken_as_resolved": "0.8 eV"}}, "failed": {"a barrier's change between two metals on one substrate": "an error of 0.44 eV, against a bar of 0.40 and 0.38 for predicting no change", "work of separation": "an error in a change of 1.04 J/m², against a bar of 0.45 and 0.54 for predicting no change"}}, "known_limit": "Against measurements of liquid metals on crystals with a gap, this method's works of separation did worse than predicting no change. They are those of ideal, clean faces, and can be many times the measured ones, above all on diamond, SiC and nitrides. Our DFT code often warns that a k-mesh, which is shifted off Γ, lacks the crystal's symmetry. For 107 bulk crystals with that warning, the HSE06 gaps were within 0.1 eV of VASP's. Its effect on the slabs is untested.", "warnings": ["Nothing tests how far the two crystals would react in time, or whether this interface could be grown. Other faces, endings or oxygen contents can give very different values."], "caution": "Some of these results are doubtful; see the notes after them.", "substrate": {"formula": "Li2O", "space_group": "Fm-3m", "lattice_lengths_A": [4.565, 4.565, 4.565], "face": "(111)", "cells_in_the_ending": 1, "outer_planes_before_relaxing": "Li, O at 0.7 Å, Li at 1.3 Å, Li at 2.6 Å", "on_the_relaxed_bare_face": "each element's outermost atom lies at a depth of 0.0 Å for Li and 0.6 Å for O", "hse06_gap_eV": 6.67, "r2scan_rvv10_gap_without_spin_orbit_coupling_eV": 5.72, "spin_orbit_coupling_included": false, "bare_ionisation_energy_eV": 4.97, "bare_electron_affinity_eV": -1.69}, "film": {"formula": "Nb3B4", "space_group": "Immm", "lattice_lengths_A": [3.141, 3.298, 14.069], "face": "(001)", "cells_in_the_ending": 1, "outer_planes_before_relaxing": "Nb, B at 0.7 Å, B at 1.7 Å, Nb at 2.6 Å", "on_the_relaxed_bare_face": "each element's outermost atom lies at a depth of 0.0 Å for Nb and 0.7 Å for B", "note": "The lattice lengths are the unstrained crystal's, and the bare levels the strained film's.", "bare_work_function_eV": 3.91}, "fit": "5 cells of Nb₃B₄(001) on 6 of Li₂O(111), with [100] along [10-1], in 54.1 Å² and 196 atoms; the film is strained by +2.8% and +1.7% in the plane and −0.8% along its normal", "values": {"electron_barrier_eV": 2.28, "hole_barrier_eV": 4.39, "work_of_separation_J_per_m2": 0.87, "shortest_distance_across_A": 2.36, "interface_dipole_eV": 3.33}, "standard_errors": {}, "definitions": {"electron_barrier_eV": "The substrate's conduction edge less the Fermi level.", "hole_barrier_eV": "The Fermi level less the substrate's valence edge.", "work_of_separation_J_per_m2": "The energy to part the interface into two relaxed slabs, with the film still strained.", "shortest_distance_across_A": "The shortest distance between an atom of the substrate and one of the film.", "interface_dipole_eV": "How far joining raises the film's levels against the substrate's, from where a common vacuum level puts them."}, "search": ["the learned potential PET-MAD, with D3's dispersion, relaxed 32 placings, and has a work of separation of 1.28 J/m² for this one", "Li₂O ends, before relaxing and in one cell of its face, in Li, O at 0.7 Å, Li at 1.3 Å, Li at 2.6 Å", "Nb₃B₄ ends, before relaxing and in one cell of its face, in Nb, B at 0.7 Å, B at 1.7 Å, Nb at 2.6 Å"], "other_endings": [], "bonding": "shortest distance across 2.36 Å (B–Li, the film's atom first); contacts within 1.17 times their covalent radii and 0.7 Å of both atoms' shortest: B–Li 1.8 per nm² at 2.36 Å, Nb–O 5.5 per nm² at 2.37–2.66 Å, Nb–Li 27.7 per nm² at 2.52–3.29 Å", "structure": {"cell_A": [[3.228, 0.0, 0.0], [0.0, 16.772, 0.0], [0.0, 0.0, 44.8]], "symbols": "Li O Li Li O Li Li O Li Li O Li Li O Li Li O Li Li O Li Li O Li Li O Li Li O Li Li O Li Li O Li Li O Li Li O Li Li O Li Li O Li Li O Li Li O Li Li O Li Li O Li Li O Li Li O Li Li O Li Li O Li Li O Li Li O Li Li O Li Li O Li Li O Li Li O Li Li O Li Li O Li Li O Li Li O Li Li O Li Li O Li Li O Li Li O Li Li O Li Li O Li Li O Li Li O Li Nb B B Nb B B Nb Nb B B Nb B B Nb Nb B B Nb B B Nb Nb B B Nb B B Nb Nb B B Nb B B Nb Nb B B Nb B B Nb Nb B B Nb B B Nb Nb B B Nb B B Nb Nb B B Nb B B Nb Nb B B Nb B B Nb", "substrate_atoms": 126, "positions_from_the_learned_potential_A": [[0.0, 1.86, 6.93], [1.62, 2.79, 7.55], [1.62, 0.93, 8.21], [1.61, 2.79, 9.52], [1.62, 0.93, 10.18], [0.0, 1.86, 10.83], [1.61, 0.93, 12.13], [3.23, 1.86, 12.79], [1.61, 2.8, 13.45], [3.23, 1.86, 14.77], [1.61, 2.8, 15.43], [1.61, 0.93, 16.09], [1.61, 2.8, 17.41], [1.61, 0.93, 18.06], [3.23, 1.86, 18.72], [1.62, 0.95, 20.08], [3.22, 1.86, 20.88], [1.59, 2.81, 21.54], [0.07, 1.65, 22.87], [0.21, 16.5, 23.56], [1.92, 0.58, 24.21], [1.62, 4.66, 6.93], [0.0, 5.59, 7.55], [0.0, 3.73, 8.21], [0.0, 5.59, 9.52], [0.0, 3.73, 10.18], [1.61, 4.66, 10.83], [3.23, 3.73, 12.13], [1.61, 4.66, 12.79], [0.0, 5.59, 13.45], [1.61, 4.66, 14.77], [0.0, 5.59, 15.43], [3.23, 3.73, 16.09], [0.0, 5.59, 17.41], [3.23, 3.73, 18.06], [1.61, 4.66, 18.72], [3.22, 3.69, 20.11], [1.61, 4.68, 20.87], [3.21, 5.58, 21.38], [1.57, 4.98, 22.89], [1.35, 2.64, 23.73], [2.84, 3.77, 24.17], [0.0, 7.45, 6.93], [1.62, 8.38, 7.55], [1.62, 6.52, 8.21], [1.61, 8.38, 9.52], [1.62, 6.52, 10.18], [0.0, 7.45, 10.83], [1.61, 6.52, 12.13], [3.23, 7.45, 12.79], [1.61, 8.39, 13.45], [3.23, 7.45, 14.77], [1.61, 8.39, 15.43], [1.61, 6.52, 16.09], [1.61, 8.39, 17.41], [1.61, 6.52, 18.06], [3.23, 7.45, 18.72], [1.62, 6.49, 20.04], [0.04, 7.46, 20.79], [1.67, 8.43, 21.19], [0.31, 7.47, 22.71], [0.04, 5.72, 23.59], [2.24, 7.19, 24.37], [1.62, 10.25, 6.93], [0.0, 11.18, 7.55], [0.0, 9.32, 8.21], [0.0, 11.18, 9.52], [0.0, 9.32, 10.18], [1.61, 10.25, 10.83], [3.23, 9.32, 12.13], [1.61, 10.25, 12.79], [0.0, 11.18, 13.45], [1.61, 10.25, 14.77], [0.0, 11.18, 15.43], [3.23, 9.32, 16.09], [0.0, 11.18, 17.41], [0.0, 9.32, 18.06], [1.61, 10.25, 18.72], [0.01, 9.35, 19.96], [1.6, 10.21, 20.64], [3.17, 11.21, 21.19], [1.42, 10.29, 22.52], [1.25, 8.72, 23.73], [2.83, 9.86, 24.05], [0.0, 13.04, 6.93], [1.62, 13.98, 7.55], [1.62, 12.11, 8.21], [1.61, 13.97, 9.52], [1.62, 12.11, 10.18], [0.0, 13.04, 10.83], [1.61, 12.11, 12.13], [-0.0, 13.04, 12.79], [1.61, 13.98, 13.45], [-0.0, 13.04, 14.77], [1.61, 13.98, 15.43], [1.61, 12.11, 16.09], [1.61, 13.98, 17.41], [1.61, 12.11, 18.06], [-0.0, 13.04, 18.72], [1.59, 12.13, 19.94], [3.21, 13.04, 20.55], [1.6, 13.97, 21.17], [0.0, 13.05, 22.38], [3.2, 11.32, 23.06], [1.68, 12.17, 23.6], [1.62, 15.84, 6.93], [0.0, 16.77, 7.55], [0.0, 14.91, 8.21], [0.0, 16.77, 9.52], [0.0, 14.91, 10.18], [1.61, 15.84, 10.83], [3.23, 14.91, 12.13], [1.61, 15.84, 12.79], [0.0, -0.0, 13.45], [1.61, 15.84, 14.77], [-0.0, 16.77, 15.43], [3.23, 14.91, 16.09], [-0.0, 16.77, 17.41], [3.23, 14.91, 18.06], [1.61, 15.84, 18.72], [3.22, 14.92, 19.96], [1.63, 15.86, 20.7], [0.03, 16.71, 21.34], [1.62, 15.67, 22.66], [1.57, 13.88, 23.03], [3.09, 14.5, 23.89], [2.4, 10.68, 37.87], [0.79, 9.0, 37.19], [2.4, 9.0, 36.25], [0.79, 10.68, 35.37], [2.4, 9.0, 34.47], [0.79, 12.35, 33.52], [2.4, 10.68, 32.8], [0.79, 9.0, 30.98], [2.4, 10.68, 30.27], [0.79, 10.67, 29.31], [2.39, 12.36, 28.4], [0.79, 10.64, 27.52], [2.41, 10.63, 26.56], [0.69, 12.34, 25.97], [2.4, 7.32, 37.87], [0.79, 5.64, 37.19], [2.4, 5.64, 36.25], [0.79, 7.32, 35.37], [2.4, 5.64, 34.47], [0.79, 9.0, 33.52], [2.4, 7.32, 32.8], [0.79, 5.65, 30.98], [2.4, 7.32, 30.28], [0.79, 7.31, 29.33], [2.42, 8.98, 28.42], [0.8, 7.28, 27.54], [2.42, 7.28, 26.6], [0.9, 8.93, 25.93], [2.4, 3.97, 37.87], [0.79, 2.29, 37.19], [2.4, 2.29, 36.25], [0.79, 3.97, 35.37], [2.4, 2.29, 34.47], [0.79, 5.65, 33.52], [2.4, 3.97, 32.8], [0.79, 2.29, 30.98], [2.4, 3.97, 30.28], [0.79, 3.97, 29.32], [2.4, 5.63, 28.42], [0.8, 3.97, 27.53], [2.42, 3.98, 26.57], [0.72, 5.63, 25.9], [2.4, 0.61, 37.87], [0.79, 15.71, 37.19], [2.4, 15.71, 36.25], [0.79, 0.61, 35.37], [2.4, 15.71, 34.47], [0.79, 2.29, 33.52], [2.4, 0.61, 32.8], [0.79, 15.71, 30.98], [2.4, 0.62, 30.27], [0.78, 0.62, 29.32], [2.41, 2.31, 28.41], [0.78, 0.65, 27.52], [2.39, 0.67, 26.57], [0.89, 2.34, 25.89], [2.4, 14.03, 37.87], [0.79, 12.35, 37.19], [2.4, 12.35, 36.25], [0.79, 14.03, 35.37], [2.4, 12.35, 34.47], [0.79, 15.71, 33.52], [2.4, 14.03, 32.8], [0.79, 12.35, 30.98], [2.39, 14.04, 30.26], [0.77, 14.04, 29.3], [2.38, 15.73, 28.4], [0.75, 14.07, 27.5], [2.33, 14.07, 26.53], [0.7, 15.8, 25.91]], "relaxed_positions_A": [[0.0, 1.86, 6.93], [1.62, 2.79, 7.55], [1.62, 0.93, 8.21], [1.61, 2.79, 9.52], [1.62, 0.93, 10.18], [0.0, 1.86, 10.83], [1.61, 0.93, 12.13], [3.23, 1.86, 12.79], [1.61, 2.8, 13.45], [3.23, 1.86, 14.77], [1.61, 2.8, 15.43], [1.61, 0.93, 16.09], [1.61, 2.8, 17.41], [1.61, 0.93, 18.06], [3.23, 1.86, 18.72], [1.62, 0.95, 20.13], [3.21, 1.86, 20.85], [1.58, 2.81, 21.58], [0.02, 1.71, 22.9], [0.15, 16.54, 23.46], [1.86, 0.62, 24.17], [1.62, 4.66, 6.93], [0.0, 5.59, 7.55], [0.0, 3.73, 8.21], [0.0, 5.59, 9.52], [0.0, 3.73, 10.18], [1.61, 4.66, 10.83], [3.23, 3.73, 12.13], [1.61, 4.66, 12.79], [0.0, 5.59, 13.45], [1.61, 4.66, 14.77], [0.0, 5.59, 15.43], [3.23, 3.73, 16.09], [0.0, 5.59, 17.41], [3.23, 3.73, 18.06], [1.61, 4.66, 18.72], [3.21, 3.7, 20.15], [1.6, 4.67, 20.85], [3.2, 5.6, 21.46], [1.55, 4.9, 22.94], [1.41, 2.66, 23.67], [2.91, 3.77, 24.18], [0.0, 7.45, 6.93], [1.62, 8.38, 7.55], [1.62, 6.52, 8.21], [1.61, 8.38, 9.52], [1.62, 6.52, 10.18], [0.0, 7.45, 10.83], [1.61, 6.52, 12.13], [3.23, 7.45, 12.79], [1.61, 8.39, 13.45], [3.23, 7.45, 14.77], [1.61, 8.39, 15.43], [1.61, 6.52, 16.09], [1.61, 8.39, 17.41], [1.61, 6.52, 18.06], [3.23, 7.45, 18.72], [1.61, 6.51, 20.1], [0.01, 7.45, 20.77], [1.64, 8.41, 21.37], [0.14, 7.53, 22.76], [0.01, 5.68, 23.57], [2.13, 7.09, 24.34], [1.62, 10.25, 6.93], [0.0, 11.18, 7.55], [0.0, 9.32, 8.21], [0.0, 11.18, 9.52], [0.0, 9.32, 10.18], [1.61, 10.25, 10.83], [3.23, 9.32, 12.13], [1.61, 10.25, 12.79], [0.0, 11.18, 13.45], [1.61, 10.25, 14.77], [0.0, 11.18, 15.43], [3.23, 9.32, 16.09], [0.0, 11.18, 17.41], [0.0, 9.32, 18.06], [1.61, 10.25, 18.72], [0.01, 9.29, 20.01], [1.61, 10.22, 20.61], [3.2, 11.19, 21.19], [1.52, 10.3, 22.51], [1.5, 8.62, 23.43], [2.97, 9.72, 23.94], [0.0, 13.04, 6.93], [1.62, 13.98, 7.55], [1.62, 12.11, 8.21], [1.61, 13.97, 9.52], [1.62, 12.11, 10.18], [0.0, 13.04, 10.83], [1.61, 12.11, 12.13], [0.0, 13.04, 12.79], [1.61, 13.98, 13.45], [0.0, 13.04, 14.77], [1.61, 13.98, 15.43], [1.61, 12.11, 16.09], [1.61, 13.98, 17.41], [1.61, 12.11, 18.06], [0.0, 13.04, 18.72], [1.6, 12.12, 19.96], [3.21, 13.05, 20.56], [1.6, 13.97, 21.21], [0.01, 13.03, 22.43], [3.25, 11.27, 23.05], [1.71, 12.09, 23.64], [1.62, 15.84, 6.93], [0.0, 16.77, 7.55], [0.0, 14.91, 8.21], [0.0, 16.77, 9.52], [0.0, 14.91, 10.18], [1.61, 15.84, 10.83], [3.23, 14.91, 12.13], [1.61, 15.84, 12.79], [0.0, 0.0, 13.45], [1.61, 15.84, 14.77], [0.0, 16.77, 15.43], [3.23, 14.91, 16.09], [0.0, 16.77, 17.41], [3.23, 14.91, 18.06], [1.61, 15.84, 18.72], [3.23, 14.93, 20.0], [1.63, 15.85, 20.69], [0.03, 16.71, 21.43], [1.62, 15.67, 22.71], [1.55, 13.85, 23.09], [3.05, 14.5, 23.97], [2.42, 10.7, 37.98], [0.81, 9.02, 37.3], [2.42, 9.02, 36.36], [0.81, 10.7, 35.48], [2.42, 9.02, 34.58], [0.81, 12.38, 33.62], [2.43, 10.7, 32.91], [0.81, 9.03, 31.09], [2.43, 10.7, 30.36], [0.82, 10.7, 29.4], [2.42, 12.38, 28.49], [0.83, 10.67, 27.57], [2.47, 10.66, 26.63], [0.74, 12.38, 26.02], [2.42, 7.35, 37.98], [0.81, 5.67, 37.3], [2.42, 5.67, 36.36], [0.81, 7.35, 35.48], [2.42, 5.67, 34.58], [0.81, 9.03, 33.62], [2.43, 7.35, 32.91], [0.81, 5.67, 31.09], [2.43, 7.34, 30.37], [0.82, 7.34, 29.42], [2.45, 9.01, 28.51], [0.82, 7.3, 27.6], [2.45, 7.29, 26.68], [0.94, 8.94, 26.01], [2.42, 3.99, 37.98], [0.81, 2.31, 37.3], [2.42, 2.32, 36.36], [0.81, 3.99, 35.48], [2.42, 2.32, 34.58], [0.81, 5.67, 33.62], [2.43, 3.99, 32.91], [0.81, 2.32, 31.09], [2.43, 3.99, 30.38], [0.81, 3.99, 29.42], [2.42, 5.66, 28.53], [0.82, 3.99, 27.61], [2.43, 4.0, 26.69], [0.73, 5.63, 25.99], [2.42, 0.64, 37.98], [0.81, 15.73, 37.3], [2.42, 15.73, 36.36], [0.81, 0.64, 35.48], [2.42, 15.73, 34.58], [0.81, 2.32, 33.62], [2.43, 0.64, 32.91], [0.81, 15.73, 31.09], [2.42, 0.64, 30.37], [0.81, 0.65, 29.41], [2.44, 2.33, 28.53], [0.81, 0.68, 27.6], [2.43, 0.71, 26.68], [0.91, 2.37, 25.97], [2.42, 14.06, 37.98], [0.81, 12.38, 37.3], [2.42, 12.38, 36.36], [0.81, 14.06, 35.48], [2.42, 12.38, 34.58], [0.81, 15.73, 33.62], [2.43, 14.06, 32.91], [0.81, 12.38, 31.09], [2.42, 14.06, 30.36], [0.8, 14.06, 29.4], [2.41, 15.76, 28.51], [0.77, 14.1, 27.57], [2.35, 14.1, 26.63], [0.73, 15.83, 26.01]], "largest_force_eV_per_A": 0.023}, "notes_on_the_results": {"warnings": ["The slab of Li₂O carries a field, by which its levels are put 0.27 eV lower at the interface than in its middle. The values are less sure for that."]}, "run_times": ["structure search with the learned potential PET-MAD and D3 (196 atoms): 307 s on 16 vCPUs (Intel Xeon).", "r²SCAN+rVV10 potentials and edges of a bulk crystal in our DFT code (3 atoms): 4 s on 16 vCPUs (AMD EPYC).", "HSE06 band edges of a bulk crystal in our DFT code (3 atoms): 4 s on 16 vCPUs (AMD EPYC).", "r²SCAN+rVV10 relaxation of a slab in our DFT code, 2 runs (196 atoms): 3,940 to 4,254 s each on 16 vCPUs (AMD EPYC, Intel Xeon).", "r²SCAN+rVV10 single point of a slab in our DFT code (196 atoms): 3,862 s on 16 vCPUs (Intel Xeon).", "r²SCAN+rVV10 relaxation of a slab in our DFT code, 2 runs (70 to 126 atoms): 70 to 79 s each on 16 vCPUs (AMD EPYC, Intel Xeon).", "r²SCAN+rVV10 single point of a slab in our DFT code, 2 runs (70 to 126 atoms): 19 to 44 s each on 16 vCPUs (AMD EPYC)."]}